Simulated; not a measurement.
{"film": "amorphous In–Zn oxide (In:Zn = 5:1)", "defect": "one added Cl", "series": "Added Cl atoms in amorphous In–Zn oxide (In:Zn = 5:1), from site to site", "method": "Plane-wave PAW DFT in our DFT code, at the one k-point (¼, ¼, ¼) and at the film's own fixed lattice. r²SCAN found the structures, with the middle of a smooth cutoff at 330 eV in the searches and then at 540 eV. HSE06, DD-PBE0 and HISS are single points at those structures, at 510 eV. DD-PBE0 has 1/ε∞ = 0.244 of exact exchange, by the film's calculated ε∞, and HISS is a double range-separated hybrid. An even number of electrons was relaxed without spin, and then tested for a lower magnetic state in r²SCAN, but not in the hybrids. \"HSE06, relaxed\" is no single point, but has each structure converged again in HSE06. At each charge DFT relaxed starting structures about the site. Where a first round of those gave a form of the wanted sort, with an even number of electrons, a learned potential proposed more. The lowest form of that sort was taken, which needn't be the lowest in the cell. Where hops were searched, it then settled, step by step, into any lower minimum that it reaches with its charge kept, either over less than 0.2 eV or, if that minimum is no hop away, by a way no higher than its lowest hop. The film wasn't annealed about it. Only the ion Cl⁻ was searched, between the film's atoms or in the place of an O that it pushes out. The first starts lay within about 3.5 Å of the chosen O, and were followed wherever they relaxed to. A hop moves the defect by over 1.5 Å, or changes which anions are bonded to each other. It keeps its charge all the way, and in r²SCAN has a barrier back of at least 0.15 eV. Ways on which the charge leaves for a band weren't aimed at, and don't count. A move of under 2.5 Å counts only if the ion both loses a metal and gains one. Changing places with an O was hardly searched. A hop may only cross the void that it's in, and leaving that can take several times as much, so the lowest doesn't show how mobile it is. A hop's barrier is r²SCAN's highest saddle over the start, with no zero-point energy or correction for images. Where it has several, those within 0.1 eV of that one were tested too, and some lower ones, as where its prefactor is large. Its rate adds the waiting time over any of them that lengthens the wait by a quarter or more in some method. An untested one may still be the slowest. A rate is along that one way, and counts no time in any minimum but the start. A hop's end may fall further. A single hop may be undone, so these aren't the activation energies of diffusion. Climbing-image nudged elastic bands (NEBs) ran towards the likeliest neighbouring minima. A saddle was sought at each hump, and any that converged was relaxed down both sides, until saddles, or NEBs with no hump, joined the two ends, or a few rounds had run. The lowest hops found are given, with each sort of end in turn. Rates are from harmonic transition-state theory with quantum modes and no thermal expansion, times Skodje and Truhlar's tunnelling factor for a parabolic barrier. A prefactor is one saddle's rate divided by exp(−barrier/kT), so it includes the zero-point energy, which the barrier leaves out. Every method's rate has r²SCAN's prefactor, in which any other mode within 15 cm⁻¹ of zero counts as 15. The modes are the whole cell's, at the lower cutoff. Structures and charges are r²SCAN's. A way that was still unjoined after a few rounds of NEBs was dropped, unless those put it under every joined hop, in which case more were run. In, Ga and Zn count as bonded to O, F or N within 2.65, 2.35 and 2.5 Å, and to Cl within 0.35 more. Two anions are bonded within 2.1 Å, or 2.3 with Cl. A metal's count of O leaves out an added O₂. Its bond to O is broken or made if it passes that length by 0.15 Å on both sides.", "film's_making": "The film is modelled by 7 cubic, periodic and stoichiometric cells of 174 atoms, with no surface and no hydrogen of their own. A learned potential cooled each from a melt, at 30 K/ps from 1,900 to 700 K, at no pressure. Most compositions were cooled more slowly, but those like this one then tend to crystallise. 1 more of this film's cells was dropped for beginning to crystallise. r²SCAN relaxed the cells to zero pressure, though a cube keeps a shear stress of about 1 GPa, and aged them: it put a vacancy (neutral, and +2) or a proton at each O, or a hydride beside each metal atom, relaxed, undid that and relaxed again, and kept any form that was over 0.04 eV lower with no O–O or metal–metal bond. A wider search can still find lower ones. A sputtered or ALD film isn't made so, and its structure may differ.", "known_errors": "At 14 sites of seven such defects in two compositions, r²SCAN's search was repeated with about twice the starts and paths. Two, of F and Cl in an O's place, found lower starts and hadn't ended. Of the others' 14 lowest barriers, eight stayed within 0.05 eV, and six fell, by 3 to 23%, so a lower hop is often missed. Converged again in cells four times as large, in r²SCAN at the lower cutoff, 13 barriers moved by 0.06 eV (root mean square; 4% of their mean), and one of them by about 20%. Another, which moves 26 atoms, didn't converge there. At the same structures, 94 r²SCAN barriers, none of them O₂'s, differed in VASP by 0.05 eV (root mean square; 4% of their mean), and the oxide ion's by 9%. Against the RPA at the same structures, 131 barriers of F, Cl, N₂ and the oxide ion differed by 8% in r²SCAN, 4% in HSE06, 5% in DD-PBE0 and 14% in HISS (root mean squares, over their mean of 1.3 eV). These defects' prefactors weren't tested, and nor was the harmonic approximation.", "lab_check": "We know of no measured barrier or rate that is surely this defect's, so these values are unchecked.", "cell": {"atoms": "In60 Zn12 O102", "side_Å": 13.31, "film's_density_g/cm³": 6.63}, "site": "cell 2, site 81, an O that was chosen at random, apart from its cell's others", "charges": [{"charge": "−1", "start": {"it_is": "a chloride ion", "its_anions": [{"atom": "Cl", "its_metals_(and_how_many_O_each_has)": "In at 2.65 Å (5 O), In at 2.74 Å (6 O), In at 2.82 Å (5 O), In at 2.93 Å (5 O)", "Bader_charge_e": -0.68}]}, "search": "42 relaxations at neighbouring places, 37 NEBs and 23 saddles, some of which may be the same", "hops": [{"hop": "Cl moves to another place", "its_move_Å": 2.61, "its_metals": {"kept": "none", "lost": "In4", "gained": "In2"}, "saddles_on_the_way": 2, "film's_change": {"furthest_move": "Cl by 2.61 Å", "move_over_0.5_Å": "1 Cl, 13 O and 1 In", "bonds_broken": "6 In–O and 1 Zn–O", "bonds_made": "7 In–O and 2 Zn–O"}, "saddle": {"its_unstable_mode_moves_most": "Cl", "its_anions": [{"atom": "Cl", "its_metals_(and_how_many_O_each_has)": "In at 2.57 Å (6 O), In at 2.96 Å (6 O)", "Bader_charge_e": -0.69}], "atoms_within_3.5_Å_of_the_moving_Cl_xyz": "Cl 0.00 0.00 0.00; In -0.27 -1.26 -2.22; O 1.75 2.09 0.81; O -2.75 0.72 0.75; In 2.05 1.71 -1.26; O 0.77 -2.70 -1.06; O 0.89 0.83 -2.79; O -1.19 -2.29 1.80; In -2.21 -0.54 2.30; In -3.08 0.13 -1.17; O -2.43 -1.90 -1.20; Zn 2.54 -2.00 -0.73; O 3.08 -0.25 -1.30; In 0.57 -3.17 0.99; O -1.86 0.28 -2.92", "imaginary_wavenumber_cm⁻¹": 47}, "end": {"it_is": "a chloride ion", "its_anions": [{"atom": "Cl", "its_metals_(and_how_many_O_each_has)": "In at 2.57 Å (5 O), In at 2.58 Å (5 O)", "Bader_charge_e": -0.67}]}, "end_over_the_start_eV": {"r²SCAN": -0.17, "HSE06": -0.34, "DD-PBE0": -0.33, "HISS": -0.48, "HSE06, relaxed": -0.35}, "barrier_eV": {"r²SCAN": 0.5, "HSE06": 0.3, "DD-PBE0": 0.31, "HISS": 0.17, "HSE06, relaxed": 0.28}, "barrier's_range_across_methods": {"eV": 0.33, "percent_of_their_mean": 106}, "zero-point_change_eV": 0.02, "other_saddles_that_slow_it": [{"over_r²SCAN's_highest_eV": {"r²SCAN": -0.12, "HSE06": -0.09, "DD-PBE0": -0.09, "HISS": -0.06}, "imaginary_wavenumber_cm⁻¹": 66, "zero-point_change_eV": 0.03, "prefactor_THz": {"100 °C": 4.8, "250 °C": 5.8, "400 °C": 6.4}}], "rates": {"100 °C": {"prefactor_THz": 160.0, "log10_of_the_rate_per_second": {"r²SCAN": 7.2, "HSE06": 9.6, "DD-PBE0": 9.5, "HISS": 11.2, "HSE06, relaxed": 9.9}, "range_in_decades": 4.0}, "250 °C": {"prefactor_THz": 210.0, "log10_of_the_rate_per_second": {"r²SCAN": 8.9, "HSE06": 10.6, "DD-PBE0": 10.5, "HISS": 11.7, "HSE06, relaxed": 10.8}, "range_in_decades": 2.8}, "400 °C": {"prefactor_THz": 240.0, "log10_of_the_rate_per_second": {"r²SCAN": 9.9, "HSE06": 11.1, "DD-PBE0": 11.1, "HISS": 12.0, "HSE06, relaxed": 11.3}, "range_in_decades": 2.1}}, "notes": ["Its rates count the other saddle given too, while the barrier and the prefactor beside them are those of r²SCAN's highest alone. A height over it is from single points at both saddles, as the search left them, with spin tested only at a narrow gap. Relaxed HSE06 takes HSE06's.", "Much of the cell rearranges on the way, so its barrier and prefactor may depend strongly on the cell's size."]}, {"hop": "Cl moves to another place", "its_move_Å": 4.17, "its_metals": {"kept": "none", "lost": "In4", "gained": "In2Zn"}, "saddles_on_the_way": 2, "film's_change": {"furthest_move": "Cl by 4.17 Å", "move_over_0.5_Å": "1 Cl, 11 O and 1 In", "bonds_broken": "6 In–O", "bonds_made": "7 In–O"}, "saddle": {"its_unstable_mode_moves_most": "Cl", "its_anions": [{"atom": "Cl", "its_metals_(and_how_many_O_each_has)": "In at 2.70 Å (5 O), In at 2.87 Å (6 O), In at 2.91 Å (6 O)", "Bader_charge_e": -0.72}], "atoms_within_3.5_Å_of_the_moving_Cl_xyz": "Cl 0.00 0.00 0.00; In -2.33 -1.15 -0.72; O 2.44 0.58 1.26; O -2.42 -0.77 1.29; In 1.17 2.29 1.27; In 2.76 0.35 -0.85; O 1.59 -0.64 -2.40; O -1.22 -1.07 -2.58; O 1.95 2.37 -0.83; O -1.03 2.36 1.87; In 0.44 -2.53 -1.88", "imaginary_wavenumber_cm⁻¹": 55}, "end": {"it_is": "a chloride ion", "its_anions": [{"atom": "Cl", "its_metals_(and_how_many_O_each_has)": "Zn at 2.68 Å (4 O), In at 2.82 Å (6 O), In at 2.89 Å (5 O)", "Bader_charge_e": -0.7}]}, "end_over_the_start_eV": {"r²SCAN": 0.58, "HSE06": 0.41, "DD-PBE0": 0.42, "HISS": 0.34, "HSE06, relaxed": 0.41}, "barrier_eV": {"r²SCAN": 0.76, "HSE06": 0.6, "DD-PBE0": 0.62, "HISS": 0.49, "HSE06, relaxed": 0.57}, "barrier's_range_across_methods": {"eV": 0.28, "percent_of_their_mean": 45}, "zero-point_change_eV": 0.02, "rates": {"100 °C": {"prefactor_THz": 130.0, "log10_of_the_rate_per_second": {"r²SCAN": 3.8, "HSE06": 5.9, "DD-PBE0": 5.8, "HISS": 7.6, "HSE06, relaxed": 6.4}, "range_in_decades": 3.7}, "250 °C": {"prefactor_THz": 170.0, "log10_of_the_rate_per_second": {"r²SCAN": 6.9, "HSE06": 8.4, "DD-PBE0": 8.3, "HISS": 9.6, "HSE06, relaxed": 8.7}, "range_in_decades": 2.7}, "400 °C": {"prefactor_THz": 190.0, "log10_of_the_rate_per_second": {"r²SCAN": 8.6, "HSE06": 9.8, "DD-PBE0": 9.7, "HISS": 10.6, "HSE06, relaxed": 10.0}, "range_in_decades": 2.1}}, "notes": ["Much of the cell rearranges on the way, so its barrier and prefactor may depend strongly on the cell's size."]}], "barriers_of_the_other_hops_that_were_found,_in_r²SCAN_at_the_lower_cutoff_eV": [1.88], "notes": ["While its hops were searched, it settled 0.23 eV under the first search's lowest form, in r²SCAN, and they start from there.", "r²SCAN's search also met a minimum 0.17 eV under the start, with the defect 2.6 Å away and 15 of the atoms moved by over 0.5 Å. That may be a gain of the film's own."]}], "note_on_the_runs": "A run of rough relaxations has up to four, with the time of all and the steps of the longest.", "run_times": ["rough r²SCAN relaxations of a search, in our DFT code, 12 runs (175 atoms): 430 to 1,057 s each on 4 vCPUs (AMD EPYC, AMD EPYC 9755, Intel Xeon).", "rough r²SCAN bands, with their saddles and descents, in our DFT code, 37 runs (175 atoms): 368 to 4,287 s each on 4 vCPUs (AMD EPYC, AMD EPYC 9755, Intel Xeon).", "r²SCAN saddle search and single point, in our DFT code, 2 runs (175 atoms): 273 to 802 s each on 8 vCPUs (AMD EPYC, Intel Xeon).", "single points in HSE06, DD-PBE0, HISS, with the search for lower states, in our DFT code, 4 runs (175 atoms): 40 to 41 s each on one H100.", "HSE06 saddle search and single point, in our DFT code, 2 runs (175 atoms): 51 to 54 s each on one H100.", "r²SCAN relaxation and single point, in our DFT code, 2 runs (175 atoms): 256 to 375 s each on 8 vCPUs (AMD EPYC, Intel Xeon).", "HSE06 relaxation and single point, in our DFT code, 2 runs (175 atoms): 23 s each on one H100.", "the whole cell's rough r²SCAN force constants, by finite differences, in our DFT code, 4 runs (175 atoms): 231 to 275 s each on one H100.", "single points in r²SCAN, HSE06, DD-PBE0, HISS, with the search for lower states, in our DFT code, 3 runs (175 atoms): 45 to 53 s each on one H100."]}